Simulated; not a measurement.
{"material": "I4/mmm OsAl₂(001) on R-3m Ba₃V₂O₈(01-12)", "family": "junctions of semiconductors and insulators", "design": {"substrate": "Ba3V2O8", "film": "OsAl2", "fit": 1}, "method": "One abrupt interface between two stoichiometric slabs in vacuum, at 0 K, with the film strained to the substrate. Indices are on the axes of each space group's standard setting. Each crystal was relaxed beforehand in r²SCAN+rVV10 in VASP. The learned potential PET-MAD ranked its faces and endings, and with D3 chose the arrangement, and but for magnetic metals and some other magnets set the film's thinning and inner displacements and each slab's far face, which DFT holds as they are. r²SCAN+rVV10 in our DFT code (PAW, 480 eV, dipole correction) relaxed up to 6 Å on each side of the interface, and the same atoms of each slab alone, for up to three pairs of endings. The values are those of the pair with the highest work of separation less the cost of its two cuts, which is the potential's less what the bare slabs gain in DFT. Band edges are those of the unstrained bulk crystals in HSE06, plus any spin–orbit shift from r²SCAN in VASP, lined up by the atoms' potentials in each slab's middle, and followed to the interface along any field there.", "check_against_measurements": {"summary": "The valence offsets were compared with published measurements on 103 pairs, whatever face was measured, and the conduction offsets on 40, many of them derived from measured gaps. They were 0.91 and 0.93 eV off (root mean square). Half of the valence offsets were within 0.38 eV, but 19 missed by over 1 eV, and the worst by 3.9 eV. Sorted afterwards, those with a face that is said to be made neutral by a partly filled plane, or with a warning of a field, did no better than predicting no change, and those with a gap of over 6 eV were about 1.2 eV off. The work and the dipole are unchecked. About a fifth of the library was added after this comparison: most of its magnets, ordered alloys and semimetals, every crystal of over 24 atoms, and those with Pr, Nd or a noble gas.", "properties": {"valence offset": {"bar": "missed, with a mean error in a change of 0.92 eV, against a bar of 0.35 and 1.76 for predicting no change", "least_change_taken_as_resolved": "0.95 eV"}, "conduction offset": {"bar": "missed, with a mean error in a change of 0.70 eV, against a bar of 0.35 and 1.42 for predicting no change", "least_change_taken_as_resolved": "0.95 eV"}}}, "known_limit": "Our DFT code often warns that a k-mesh, which is shifted off Γ, lacks the crystal's symmetry. For 107 bulk crystals with that warning, the HSE06 gaps were within 0.1 eV of VASP's. Its effect on the slabs is untested.", "warnings": ["Nothing tests how far the two crystals would react in time, or whether this interface could be grown. Other faces, endings or oxygen contents can give very different values."], "caution": "Some of these results are doubtful; see the notes after them.", "substrate": {"formula": "Ba3V2O8", "space_group": "R-3m", "lattice_lengths_A": [5.751, 5.751, 21.286], "face": "(01-12)", "cells_in_the_ending": 1, "outer_planes_before_relaxing": "BaO, O at 0.5 Å, V at 1.2 Å, BaO₄ at 2.1 Å", "on_the_relaxed_bare_face": "each element's outermost atom lies at a depth of 0.0 Å for O, 0.6 Å for Ba and 1.3 Å for V", "hse06_gap_eV": 5.34, "r2scan_rvv10_gap_without_spin_orbit_coupling_eV": 4.16, "spin_orbit_coupling_included": true, "bare_ionisation_energy_eV": 6.83, "bare_electron_affinity_eV": 1.49}, "film": {"formula": "OsAl2", "space_group": "I4/mmm", "lattice_lengths_A": [3.149, 3.149, 8.285], "face": "(001)", "cells_in_the_ending": 1, "outer_planes_before_relaxing": "Al, Os at 1.3 Å, Al at 2.7 Å", "on_the_relaxed_bare_face": "each element's outermost atom lies at a depth of 0.0 Å for Al and 1.3 Å for Os", "note": "The lattice lengths are the unstrained crystal's, and the bare levels the strained film's.", "hse06_gap_eV": 1.03, "r2scan_rvv10_gap_without_spin_orbit_coupling_eV": 0.5, "spin_orbit_coupling_included": true, "bare_ionisation_energy_eV": 3.98, "bare_electron_affinity_eV": 2.94}, "fit": "9 cells of OsAl₂(001) on 2 of Ba₃V₂O₈(01-12), with [310] along [20-2-1], in 90.1 Å² and 266 atoms; the film is strained by +3.5% and −2.4% in the plane and +0.0% along its normal", "values": {"valence_offset_eV": 4.13, "conduction_offset_eV": -0.18, "work_of_separation_J_per_m2": 1.13, "shortest_distance_across_A": 1.82, "interface_dipole_eV": 1.28, "alignment": "straddling (type I), with the lower conduction edge in OsAl₂ and the higher valence edge in OsAl₂"}, "standard_errors": {}, "definitions": {"valence_offset_eV": "The film's valence edge less the substrate's.", "conduction_offset_eV": "The film's conduction edge less the substrate's.", "work_of_separation_J_per_m2": "The energy to part the interface into two relaxed slabs, with the film still strained.", "shortest_distance_across_A": "The shortest distance between an atom of the substrate and one of the film.", "interface_dipole_eV": "How far joining raises the film's levels against the substrate's, from where a common vacuum level puts them."}, "search": ["the learned potential PET-MAD, with D3's dispersion, relaxed 32 placings, and has a work of separation of 1.23 J/m² for this one", "Ba₃V₂O₈ ends, before relaxing and in one cell of its face, in BaO, O at 0.5 Å, V at 1.2 Å, BaO₄ at 2.1 Å", "OsAl₂ ends, before relaxing and in one cell of its face, in Al, Os at 1.3 Å, Al at 2.7 Å"], "other_endings": [], "bonding": "shortest distance across 1.82 Å (Al–O, the film's atom first); contacts within 1.17 times their covalent radii and 0.7 Å of both atoms' shortest: Al–O 4.4 per nm² at 1.82–1.88 Å, Al–Ba 4.4 per nm² at 3.16–3.53 Å, Os–Ba 1.1 per nm² at 3.89 Å", "structure": {"cell_A": [[5.751, 7.834, 0.0], [-5.751, 7.834, 0.0], [0.0, 0.0, 57.6]], "symbols": "O Ba O V O O Ba O O V O Ba O O Ba O V O O Ba O O V O Ba O O Ba O V O O Ba O O V O Ba O O Ba O V O O Ba O O V O Ba O O Ba O V O O Ba O O V O Ba O O Ba O V O O Ba O O V O Ba O O Ba O V O O Ba O O V O Ba O O Ba O V O O Ba O O V O Ba O Al Os Al Al Os Al Al Os Al Al Os Al Al Os Al Al Os Al Al Os Al Al Os Al Al Os Al Al Os Al Al Os Al Al Os Al Al Os Al Al Os Al Al Os Al Al Os Al Al Os Al Al Os Al Al Os Al Al Os Al Al Os Al Al Os Al Al Os Al Al Os Al Al Os Al Al Os Al Al Os Al Al Os Al Al Os Al Al Os Al Al Os Al Al Os Al Al Os Al Al Os Al Al Os Al Al Os Al Al Os Al Al Os Al Al Os Al Al Os Al Al Os Al Al Os Al Al Os Al Al Os Al Al Os Al Al Os Al Al Os Al Al Os Al Al Os Al Al Os Al Al Os Al Al Os Al Al Os Al Al Os Al", "substrate_atoms": 104, "positions_from_the_learned_potential_A": [[-0.01, 6.18, 7.25], [2.87, 5.49, 7.81], [-0.03, 1.03, 8.05], [-0.01, 7.28, 8.54], [1.46, 3.85, 9.35], [-1.46, 11.69, 9.35], [-2.87, 9.37, 9.58], [4.3, 7.01, 9.51], [1.45, 7.02, 9.48], [0.0, 3.64, 10.22], [0.0, 9.95, 10.98], [2.88, 5.39, 11.33], [-0.0, 4.82, 11.47], [-2.88, 8.11, 11.9], [0.0, 7.56, 12.06], [-2.87, 10.85, 12.4], [-2.88, 9.32, 13.13], [4.27, 5.93, 13.82], [1.48, 5.93, 13.82], [-0.0, 3.61, 13.96], [-4.27, 9.13, 14.1], [-1.48, 9.13, 14.1], [2.88, 5.74, 14.8], [2.88, 4.2, 15.52], [-0.0, 15.33, 15.81], [2.88, 6.95, 16.01], [0.0, 2.38, 16.42], [-2.88, 9.67, 16.62], [0.0, 5.14, 16.91], [0.0, 3.59, 17.64], [-4.35, 8.04, 18.33], [-1.4, 8.04, 18.33], [2.88, 5.72, 18.47], [-1.4, 11.24, 18.61], [1.4, 3.41, 18.61], [-0.0, 0.02, 19.31], [-0.0, 14.17, 20.09], [-2.88, 9.56, 20.33], [-0.0, 1.23, 20.54], [2.84, 4.47, 20.93], [-0.01, 3.96, 20.96], [2.92, 7.22, 21.57], [2.84, 5.64, 22.19], [-1.54, 10.21, 22.95], [-4.17, 9.56, 23.22], [-0.12, 15.45, 22.79], [1.37, 5.44, 23.02], [-1.48, 13.22, 23.1], [-2.73, 9.8, 24.09], [-1.97, 8.55, 25.07], [0.11, 11.81, 24.56], [-3.15, 11.08, 25.21], [-0.01, 14.02, 7.25], [-2.88, 5.49, 7.81], [-0.03, 8.87, 8.05], [-0.01, 15.11, 8.54], [1.46, 11.68, 9.35], [-1.46, 3.85, 9.35], [2.88, 9.37, 9.58], [-1.45, 7.01, 9.51], [-4.3, 7.02, 9.48], [0.0, 11.47, 10.22], [0.0, 2.11, 10.98], [-2.87, 5.39, 11.33], [-0.0, 12.66, 11.47], [2.87, 8.11, 11.9], [0.0, 15.39, 12.06], [2.88, 10.85, 12.4], [2.88, 9.32, 13.13], [-1.48, 5.93, 13.82], [-4.27, 5.93, 13.82], [-0.0, 11.45, 13.96], [1.48, 9.13, 14.1], [4.27, 9.13, 14.1], [-2.88, 5.74, 14.8], [-2.88, 4.2, 15.52], [-0.0, 7.49, 15.81], [-2.88, 6.95, 16.01], [-0.0, 10.21, 16.42], [2.88, 9.67, 16.62], [0.0, 12.97, 16.91], [0.0, 11.43, 17.64], [1.4, 8.04, 18.33], [4.35, 8.04, 18.33], [-2.88, 5.72, 18.47], [-1.4, 3.41, 18.61], [1.4, 11.24, 18.61], [0.0, 7.85, 19.31], [0.01, 6.31, 20.03], [2.87, 9.56, 20.32], [0.01, 9.04, 20.57], [-2.86, 4.44, 20.92], [-0.02, 11.76, 21.01], [-2.76, 7.21, 21.49], [-2.85, 5.64, 22.15], [4.2, 9.82, 23.14], [1.47, 9.93, 23.26], [-0.07, 7.7, 22.93], [1.42, 13.3, 23.01], [-1.42, 5.4, 23.05], [2.88, 9.75, 24.21], [2.8, 8.26, 25.13], [0.02, 3.75, 24.46], [3.04, 11.19, 25.22], [1.12, 12.38, 50.35], [-2.4, 4.11, 49.04], [1.12, 12.38, 47.72], [-2.4, 4.11, 46.26], [1.11, 12.38, 44.95], [-2.4, 4.11, 43.61], [1.11, 12.38, 42.15], [-2.4, 4.11, 40.81], [1.11, 12.38, 39.47], [-2.4, 4.11, 38.0], [1.11, 12.38, 36.66], [-2.4, 4.11, 35.32], [1.11, 12.38, 33.86], [-2.4, 4.11, 32.52], [1.13, 12.39, 31.2], [-2.38, 4.12, 29.69], [1.1, 12.37, 28.43], [-2.5, 3.97, 26.96], [-2.08, 6.29, 50.35], [0.16, 5.85, 49.04], [-2.08, 6.29, 47.72], [0.15, 5.85, 46.26], [-2.08, 6.29, 44.95], [0.15, 5.85, 43.61], [-2.08, 6.28, 42.15], [0.15, 5.85, 40.81], [-2.08, 6.29, 39.47], [0.15, 5.85, 38.0], [-2.08, 6.29, 36.66], [0.15, 5.85, 35.32], [-2.08, 6.28, 33.86], [0.15, 5.85, 32.52], [-2.09, 6.28, 31.2], [0.13, 5.83, 29.7], [-2.1, 6.27, 28.36], [0.16, 5.91, 27.09], [0.48, 8.03, 50.35], [2.71, 7.59, 49.04], [0.48, 8.03, 47.72], [2.71, 7.59, 46.26], [0.47, 8.03, 44.95], [2.71, 7.59, 43.61], [0.47, 8.03, 42.15], [2.71, 7.59, 40.81], [0.47, 8.03, 39.47], [2.71, 7.59, 38.0], [0.47, 8.03, 36.66], [2.71, 7.59, 35.32], [0.47, 8.03, 33.86], [2.71, 7.59, 32.52], [0.46, 8.01, 31.2], [2.7, 7.58, 29.72], [0.47, 8.01, 28.45], [2.71, 7.72, 26.9], [3.03, 9.77, 50.35], [-0.48, 1.5, 49.04], [3.03, 9.77, 47.72], [-0.48, 1.5, 46.26], [3.03, 9.77, 44.95], [-0.48, 1.5, 43.61], [3.03, 9.77, 42.15], [-0.48, 1.5, 40.81], [3.03, 9.77, 39.47], [-0.48, 1.5, 38.0], [3.03, 9.77, 36.66], [-0.48, 1.5, 35.32], [3.03, 9.77, 33.86], [-0.48, 1.5, 32.52], [3.04, 9.77, 31.2], [-0.45, 1.53, 29.73], [3.04, 9.75, 28.52], [-0.43, 1.43, 27.11], [-0.16, 3.68, 50.35], [2.07, 3.24, 49.04], [-0.16, 3.68, 47.72], [2.07, 3.24, 46.26], [-0.16, 3.67, 44.95], [2.07, 3.24, 43.61], [-0.17, 3.67, 42.15], [2.07, 3.24, 40.81], [-0.17, 3.67, 39.47], [2.07, 3.24, 38.0], [-0.16, 3.67, 36.66], [2.07, 3.24, 35.32], [-0.17, 3.67, 33.86], [2.07, 3.24, 32.52], [-0.16, 3.68, 31.21], [2.06, 3.25, 29.69], [-0.15, 3.67, 28.33], [2.24, 3.24, 27.01], [2.39, 5.42, 50.35], [-1.12, 12.82, 49.04], [2.39, 5.42, 47.72], [-1.12, 12.81, 46.26], [2.39, 5.42, 44.95], [-1.12, 12.81, 43.61], [2.39, 5.41, 42.15], [-1.12, 12.81, 40.81], [2.39, 5.42, 39.47], [-1.12, 12.81, 38.0], [2.39, 5.42, 36.66], [-1.12, 12.81, 35.32], [2.39, 5.41, 33.86], [-1.12, 12.81, 32.52], [2.37, 5.42, 31.2], [-1.13, 12.81, 29.79], [2.38, 5.44, 28.43], [-1.2, 12.91, 27.23], [4.95, 7.16, 50.35], [-4.32, 6.72, 49.04], [4.95, 7.16, 47.72], [-4.32, 6.72, 46.26], [4.95, 7.16, 44.95], [-4.32, 6.72, 43.61], [4.95, 7.16, 42.15], [-4.32, 6.72, 40.81], [4.95, 7.16, 39.47], [-4.32, 6.72, 38.0], [4.95, 7.16, 36.66], [-4.32, 6.72, 35.32], [4.95, 7.16, 33.86], [-4.32, 6.72, 32.52], [4.94, 7.17, 31.2], [-4.31, 6.72, 29.72], [4.93, 7.17, 28.49], [-4.37, 6.73, 27.07], [-4.0, 8.9, 50.35], [-1.76, 8.46, 49.04], [-4.0, 8.9, 47.72], [-1.76, 8.46, 46.26], [-4.0, 8.9, 44.95], [-1.76, 8.46, 43.61], [-4.0, 8.9, 42.15], [-1.76, 8.46, 40.81], [-4.0, 8.9, 39.47], [-1.76, 8.46, 38.0], [-4.0, 8.9, 36.66], [-1.76, 8.46, 35.32], [-4.0, 8.9, 33.86], [-1.76, 8.46, 32.52], [-3.98, 8.9, 31.19], [-1.77, 8.44, 29.67], [-3.98, 8.9, 28.43], [-1.8, 8.43, 26.9], [-1.44, 10.64, 50.35], [0.8, 10.2, 49.04], [-1.44, 10.64, 47.72], [0.79, 10.2, 46.26], [-1.44, 10.64, 44.95], [0.79, 10.2, 43.61], [-1.44, 10.64, 42.15], [0.79, 10.2, 40.81], [-1.44, 10.64, 39.47], [0.79, 10.2, 38.0], [-1.44, 10.64, 36.66], [0.79, 10.2, 35.32], [-1.44, 10.64, 33.86], [0.79, 10.2, 32.52], [-1.46, 10.62, 31.2], [0.8, 10.2, 29.79], [-1.42, 10.64, 28.45], [0.82, 10.12, 27.25]], "relaxed_positions_A": [[-0.01, 6.18, 7.25], [2.87, 5.49, 7.81], [-0.03, 1.03, 8.05], [-0.01, 7.28, 8.54], [1.46, 3.85, 9.35], [-1.46, 11.69, 9.35], [-2.87, 9.37, 9.58], [4.3, 7.01, 9.51], [1.45, 7.02, 9.48], [0.0, 3.64, 10.22], [0.0, 9.95, 10.98], [2.88, 5.39, 11.33], [0.0, 4.82, 11.47], [-2.88, 8.11, 11.9], [0.0, 7.56, 12.06], [-2.87, 10.85, 12.4], [-2.88, 9.32, 13.13], [4.27, 5.93, 13.82], [1.48, 5.93, 13.82], [0.0, 3.61, 13.96], [-4.27, 9.13, 14.1], [-1.48, 9.13, 14.1], [2.88, 5.74, 14.8], [2.88, 4.2, 15.52], [0.0, 15.33, 15.81], [2.88, 6.95, 16.01], [0.0, 2.38, 16.42], [-2.88, 9.67, 16.62], [0.0, 5.14, 16.91], [0.0, 3.59, 17.64], [-4.35, 8.04, 18.33], [-1.4, 8.04, 18.33], [2.88, 5.72, 18.47], [-1.4, 11.24, 18.61], [1.4, 3.41, 18.61], [0.0, 0.02, 19.31], [-0.01, 14.15, 20.04], [-2.88, 9.58, 20.43], [-0.01, 1.23, 20.54], [2.84, 4.47, 20.9], [-0.01, 3.97, 21.02], [2.93, 7.22, 21.49], [2.85, 5.65, 22.16], [-1.5, 10.21, 22.91], [-4.17, 9.64, 23.11], [-0.12, 15.5, 22.83], [1.38, 5.46, 23.0], [-1.47, 13.24, 23.06], [-2.74, 9.83, 24.05], [-1.99, 8.58, 25.06], [0.11, 11.81, 24.53], [-3.17, 11.08, 25.22], [-0.01, 14.02, 7.25], [-2.88, 5.49, 7.81], [-0.03, 8.87, 8.05], [-0.01, 15.11, 8.54], [1.46, 11.68, 9.35], [-1.46, 3.85, 9.35], [2.88, 9.37, 9.58], [-1.45, 7.01, 9.51], [-4.3, 7.02, 9.48], [0.0, 11.47, 10.22], [0.0, 2.11, 10.98], [-2.87, 5.39, 11.33], [0.0, 12.66, 11.47], [2.87, 8.11, 11.9], [0.0, 15.39, 12.06], [2.88, 10.85, 12.4], [2.88, 9.32, 13.13], [-1.48, 5.93, 13.82], [-4.27, 5.93, 13.82], [0.0, 11.45, 13.96], [1.48, 9.13, 14.1], [4.27, 9.13, 14.1], [-2.88, 5.74, 14.8], [-2.88, 4.2, 15.52], [0.0, 7.49, 15.81], [-2.88, 6.95, 16.01], [0.0, 10.21, 16.42], [2.88, 9.67, 16.62], [0.0, 12.97, 16.91], [0.0, 11.43, 17.64], [1.4, 8.04, 18.33], [4.35, 8.04, 18.33], [-2.88, 5.72, 18.47], [-1.4, 3.41, 18.61], [1.4, 11.24, 18.61], [0.0, 7.85, 19.31], [0.02, 6.28, 19.94], [2.86, 9.57, 20.42], [0.02, 9.01, 20.59], [-2.86, 4.42, 20.91], [-0.02, 11.76, 21.07], [-2.8, 7.18, 21.36], [-2.85, 5.66, 22.11], [4.22, 9.89, 23.05], [1.49, 10.01, 23.15], [-0.03, 7.77, 23.09], [1.44, 13.34, 22.98], [-1.41, 5.46, 23.01], [2.88, 9.82, 24.15], [2.79, 8.34, 25.08], [0.02, 3.75, 24.45], [3.08, 11.26, 25.2], [1.12, 12.38, 50.34], [-2.4, 4.11, 49.03], [1.11, 12.38, 47.71], [-2.4, 4.11, 46.25], [1.11, 12.38, 44.94], [-2.4, 4.11, 43.6], [1.11, 12.38, 42.14], [-2.4, 4.11, 40.8], [1.11, 12.38, 39.46], [-2.4, 4.11, 37.99], [1.11, 12.38, 36.65], [-2.4, 4.11, 35.31], [1.11, 12.38, 33.85], [-2.4, 4.11, 32.51], [1.13, 12.38, 31.17], [-2.38, 4.12, 29.67], [1.1, 12.36, 28.44], [-2.5, 4.0, 26.94], [-2.08, 6.29, 50.34], [0.16, 5.85, 49.03], [-2.08, 6.29, 47.71], [0.15, 5.85, 46.25], [-2.08, 6.28, 44.94], [0.15, 5.85, 43.6], [-2.08, 6.28, 42.14], [0.15, 5.85, 40.8], [-2.08, 6.28, 39.46], [0.15, 5.85, 37.99], [-2.08, 6.28, 36.65], [0.15, 5.85, 35.31], [-2.08, 6.28, 33.85], [0.15, 5.85, 32.51], [-2.08, 6.28, 31.17], [0.13, 5.83, 29.68], [-2.1, 6.27, 28.35], [0.16, 5.91, 27.06], [0.48, 8.03, 50.34], [2.71, 7.59, 49.03], [0.48, 8.03, 47.71], [2.71, 7.59, 46.25], [0.47, 8.03, 44.94], [2.71, 7.59, 43.6], [0.47, 8.02, 42.14], [2.71, 7.59, 40.8], [0.47, 8.03, 39.46], [2.71, 7.59, 37.99], [0.47, 8.03, 36.65], [2.71, 7.59, 35.31], [0.47, 8.02, 33.85], [2.71, 7.59, 32.51], [0.46, 8.01, 31.17], [2.69, 7.59, 29.71], [0.47, 8.02, 28.43], [2.68, 7.75, 26.86], [3.03, 9.77, 50.34], [-0.48, 1.5, 49.03], [3.03, 9.77, 47.71], [-0.48, 1.5, 46.25], [3.03, 9.77, 44.94], [-0.49, 1.5, 43.6], [3.03, 9.77, 42.14], [-0.48, 1.5, 40.8], [3.03, 9.77, 39.46], [-0.49, 1.5, 37.99], [3.03, 9.77, 36.65], [-0.49, 1.5, 35.31], [3.03, 9.77, 33.85], [-0.48, 1.5, 32.51], [3.04, 9.77, 31.17], [-0.46, 1.53, 29.72], [3.04, 9.75, 28.49], [-0.43, 1.45, 27.08], [-0.16, 3.68, 50.34], [2.07, 3.24, 49.03], [-0.16, 3.67, 47.71], [2.07, 3.24, 46.25], [-0.17, 3.67, 44.94], [2.07, 3.24, 43.6], [-0.17, 3.67, 42.14], [2.07, 3.24, 40.8], [-0.17, 3.67, 39.46], [2.07, 3.24, 37.99], [-0.17, 3.67, 36.65], [2.07, 3.24, 35.31], [-0.17, 3.67, 33.85], [2.07, 3.24, 32.51], [-0.16, 3.68, 31.17], [2.06, 3.26, 29.68], [-0.15, 3.67, 28.34], [2.22, 3.25, 27.0], [2.39, 5.42, 50.34], [-1.12, 12.81, 49.03], [2.39, 5.42, 47.71], [-1.12, 12.81, 46.25], [2.39, 5.41, 44.94], [-1.12, 12.81, 43.6], [2.39, 5.41, 42.14], [-1.12, 12.81, 40.8], [2.39, 5.41, 39.46], [-1.12, 12.81, 37.99], [2.39, 5.41, 36.65], [-1.12, 12.81, 35.31], [2.39, 5.41, 33.85], [-1.12, 12.81, 32.51], [2.38, 5.42, 31.17], [-1.13, 12.8, 29.76], [2.39, 5.46, 28.42], [-1.18, 12.9, 27.19], [4.95, 7.16, 50.34], [-4.32, 6.72, 49.03], [4.95, 7.16, 47.71], [-4.32, 6.72, 46.25], [4.95, 7.16, 44.94], [-4.32, 6.72, 43.6], [4.95, 7.15, 42.14], [-4.32, 6.72, 40.8], [4.95, 7.16, 39.46], [-4.32, 6.72, 37.99], [4.95, 7.16, 36.65], [-4.32, 6.72, 35.31], [4.95, 7.15, 33.85], [-4.32, 6.72, 32.51], [4.94, 7.17, 31.17], [-4.31, 6.72, 29.71], [4.93, 7.18, 28.48], [-4.37, 6.71, 27.07], [-4.0, 8.9, 50.34], [-1.76, 8.46, 49.03], [-4.0, 8.9, 47.71], [-1.76, 8.46, 46.25], [-4.0, 8.9, 44.94], [-1.76, 8.46, 43.6], [-4.0, 8.9, 42.14], [-1.76, 8.46, 40.8], [-4.0, 8.9, 39.46], [-1.76, 8.46, 37.99], [-4.0, 8.9, 36.65], [-1.76, 8.46, 35.31], [-4.0, 8.9, 33.85], [-1.76, 8.46, 32.51], [-3.98, 8.9, 31.16], [-1.76, 8.44, 29.66], [-3.98, 8.89, 28.41], [-1.79, 8.44, 26.88], [-1.44, 10.64, 50.34], [0.8, 10.2, 49.03], [-1.44, 10.64, 47.71], [0.79, 10.2, 46.25], [-1.44, 10.64, 44.94], [0.79, 10.2, 43.6], [-1.44, 10.64, 42.14], [0.79, 10.2, 40.8], [-1.44, 10.64, 39.46], [0.79, 10.2, 37.99], [-1.44, 10.64, 36.65], [0.79, 10.2, 35.31], [-1.44, 10.64, 33.85], [0.79, 10.2, 32.51], [-1.46, 10.62, 31.17], [0.8, 10.2, 29.76], [-1.43, 10.63, 28.44], [0.8, 10.13, 27.18]], "largest_force_eV_per_A": 0.053}, "notes_on_the_results": {"warnings": ["Alone, the slab of OsAl₂ has states deep in its gap, as a face that isn't fully reconstructed does. Its bare levels, the dipole and the work may therefore be far from a real surface's, and so may the line-up where the crystals hardly bond.", "The joined cell has next to no gap in r²SCAN, so the offsets depend on how the states there are filled."]}, "run_times": ["structure search with the learned potential PET-MAD and D3 (266 atoms): 506 s on 16 vCPUs (AMD EPYC).", "r²SCAN+rVV10 potentials and edges of a bulk crystal in our DFT code, 2 runs (3 to 13 atoms): 3 to 6 s each on 16 vCPUs (AMD EPYC).", "HSE06 band edges of a bulk crystal in our DFT code, 2 runs (3 to 13 atoms): 5 to 21 s each on 16 vCPUs (AMD EPYC).", "r²SCAN+rVV10 relaxation of a slab in our DFT code, 3 runs (104 to 266 atoms): 62 to 861 s each on 16 vCPUs (AMD EPYC).", "r²SCAN+rVV10 single point of a slab in our DFT code, 3 runs (104 to 266 atoms): 49 to 265 s each on 16 vCPUs (AMD EPYC, Intel Xeon)."]}